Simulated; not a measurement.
{"formula": "Sr10Ca", "space_group": "C2/m", "property": "orbital make-up of the electronic states", "method": {"name": "r²SCAN, with Löwdin's projections of the states", "program": "our DFT code", "known_error": "In our tests on 61 crystals, our DFT code and VASP agreed within 0.05 eV on a centre and 1 point on a share nine times in ten, but another choice of orbitals often changes a share by 10 to 60% of itself, and typically moves a centre by 0.1 eV, or by 0.3 for an early metal's d and 0.7 for a metal's p."}, "notes": ["Our DFT code projects the states on free atoms' orbitals, made orthogonal by Löwdin's method, and our own script averages over energy, so counts and shares are approximate.", "Densities of states are of both spins, and are converged to about 5%, except beside narrow peaks and in dips. Those at the Fermi level are averaged over about 0.1 eV, so beside a steep edge they take in its tail.", "The rest of the states lies in shells that aren't named, such as most elements' outer s, or in no orbital, as between the atoms. Most metals' empty p shells aren't projected on, so their neighbours' counts and shares take in part of that weight.", "The empty d shells of Sr and Ca are projected on for the shares, and not for the counts.", "The d shells of Sr and Ca are wide enough to take in part of the neighbours' states, so their weight at the Fermi level can be too high."], "caution": "The crystal's structure or ground state is in some doubt; see the notes after the results.", "values": {"states_at_the_fermi_level_per_eV_per_atom": 0.69, "mean_states_per_eV_per_atom_in_ranges_from_the_fermi_level": {"−1.5 to 0 eV": 0.83, "−0.3 to 0 eV": 0.72, "0 to 0.3 eV": 1.26, "0 to 1.5 eV": 1.82}, "shares_at_the_fermi_level_percent": {"Sr 4d": 71, "Ca 3d": 4, "the rest": 24}, "states_at_the_fermi_level_per_eV_per_atom_of_its_element": {"Sr 4d": 0.54, "Ca 3d": 0.33}}, "structure": {"cell": {"a": 21.885, "b": 6.066, "c": 9.585, "beta": 105.33}, "sites": [["Sr", "4i", 0.0898, 0, 0.4481], ["Sr", "4i", 0.1798, 0, 0.9087], ["Sr", "4i", 0.2739, 0, 0.3645], ["Sr", "4i", 0.3655, 0, 0.823], ["Sr", "4i", 0.4559, 0, 0.2696], ["Ca", "2a", 0, 0, 0]], "relaxed_in": "r²SCAN", "starting_structure": "a guess, made by putting other elements into another crystal's structure, and relaxing or resizing it with learned potentials"}, "ground_state": {"method": "r²SCAN", "program": "our DFT code", "energy_above_hull_meV_per_atom": 9, "magnetic_order": "ferromagnetic"}, "notes_on_the_results": {"notes": ["This analysis names no shell of its elements.", "Within 1.5 eV of the Fermi level the density of states, per eV and atom and averaged over about 0.1 eV, is highest (2.23) at +0.40 eV. Within 1.5 eV of the Fermi level it is lowest (0.61) at the lower end of that range.", "The remaining notes are on the crystal's structure and ground state.", "DFT often gives a metal weak moments that the real one lacks, so this one's may not be real."]}, "run_times": {"this_property": ["Our DFT code, r²SCAN single point with density of states, 2 runs (11 atoms, 847-point k-mesh for the density of states, spin-polarised): 7.7 min (144 k-points) and 11 min (486 k-points) on 16 vCPUs (AMD EPYC)."]}}